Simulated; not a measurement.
{"material": "P4/nmm BiOCl(001) on I4/mmm Ba₂ZrO₄(001)", "family": "junctions of semiconductors and insulators", "design": {"substrate": "Ba2ZrO4", "film": "BiOCl", "fit": 1}, "method": "One abrupt interface between two stoichiometric slabs in vacuum, at 0 K, with the film strained to the substrate. Indices are on the axes of each space group's standard setting. Each crystal was relaxed beforehand in r²SCAN+rVV10 in VASP. The learned potential PET-MAD ranked its faces and endings, and with D3 chose the arrangement, and but for magnetic metals and some other magnets set the film's thinning and inner displacements and each slab's far face, which DFT holds as they are. r²SCAN+rVV10 in our DFT code (PAW, 480 eV, dipole correction) relaxed up to 6 Å on each side of the interface, and the same atoms of each slab alone, for up to three pairs of endings. The values are those of the pair with the highest work of separation less the cost of its two cuts, which is the potential's less what the bare slabs gain in DFT. Band edges are those of the unstrained bulk crystals in HSE06, plus any spin–orbit shift, lined up by the atoms' potentials in each slab's middle, and followed to the interface along any field there. The spin–orbit shifts of BiOCl are HSE06's own, on that build. They're how far the whole zone's edges move, against the mean potential, when the coupling is turned on. The spin–orbit shifts of Ba₂ZrO₄ are from r²SCAN in VASP.", "check_against_measurements": {"summary": "The valence offsets were compared with published measurements on 103 pairs, whatever face was measured, and the conduction offsets on 40, many of them derived from measured gaps. They were 0.91 and 0.93 eV off (root mean square). Half of the valence offsets were within 0.38 eV, but 19 missed by over 1 eV, and the worst by 3.9 eV. Sorted afterwards, those with a face that is said to be made neutral by a partly filled plane, or with a warning of a field, did no better than predicting no change, and those with a gap of over 6 eV were about 1.2 eV off. The work and the dipole are unchecked. About a fifth of the library was added after this comparison: most of its magnets, ordered alloys and semimetals, every crystal of over 24 atoms, and those with Pr, Nd or a noble gas.", "properties": {"valence offset": {"bar": "missed, with a mean error in a change of 0.92 eV, against a bar of 0.35 and 1.76 for predicting no change", "least_change_taken_as_resolved": "0.95 eV"}, "conduction offset": {"bar": "missed, with a mean error in a change of 0.70 eV, against a bar of 0.35 and 1.42 for predicting no change", "least_change_taken_as_resolved": "0.95 eV"}}}, "known_limit": "Our DFT code often warns that a k-mesh, which is shifted off Γ, lacks the crystal's symmetry. For 107 bulk crystals with that warning, the HSE06 gaps were within 0.1 eV of VASP's. Its effect on the slabs is untested.", "warnings": ["Nothing tests how far the two crystals would react in time, or whether this interface could be grown. Other faces, endings or oxygen contents can give very different values."], "caution": "Some of these results are doubtful; see the notes after them.", "substrate": {"formula": "Ba2ZrO4", "space_group": "I4/mmm", "lattice_lengths_A": [4.182, 4.182, 13.431], "face": "(001)", "cells_in_the_ending": 1, "outer_planes_before_relaxing": "BaO, ZrO₂ at 2.1 Å", "on_the_relaxed_bare_face": "each element's outermost atom lies at a depth of 0.0 Å for O, 0.1 Å for Ba and 2.1 Å for Zr", "hse06_gap_eV": 4.61, "r2scan_rvv10_gap_without_spin_orbit_coupling_eV": 3.61, "spin_orbit_coupling_included": true, "bare_ionisation_energy_eV": 4.71, "bare_electron_affinity_eV": 0.11}, "film": {"formula": "BiOCl", "space_group": "P4/nmm", "lattice_lengths_A": [3.893, 3.893, 7.352], "face": "(001)", "cells_in_the_ending": 1, "outer_planes_before_relaxing": "Cl, Bi at 1.3 Å, O₂ at 2.6 Å", "on_the_relaxed_bare_face": "each element's outermost atom lies at a depth of 0.0 Å for Cl, 1.4 Å for Bi and 2.8 Å for O", "note": "The lattice lengths are the unstrained crystal's, and the bare levels the strained film's.", "hse06_gap_eV": 3.24, "r2scan_rvv10_gap_without_spin_orbit_coupling_eV": 3.0, "spin_orbit_coupling_included": true, "bare_ionisation_energy_eV": 8.15, "bare_electron_affinity_eV": 4.91}, "fit": "5 cells of BiOCl(001) on 4 of Ba₂ZrO₄(001), with [2-10] along [010], in 69.9 Å² and 174 atoms; the film is strained by −3.9% and −3.9% in the plane and +5.7% along its normal", "values": {"valence_offset_eV": -3.2, "conduction_offset_eV": -4.57, "work_of_separation_J_per_m2": 0.28, "shortest_distance_across_A": 3.24, "interface_dipole_eV": 0.23, "alignment": "staggered (type II), with the lower conduction edge in BiOCl and the higher valence edge in Ba₂ZrO₄"}, "standard_errors": {"valence_offset_eV": 0.2, "conduction_offset_eV": 0.2, "interface_dipole_eV": 0.2}, "definitions": {"valence_offset_eV": "The film's valence edge less the substrate's.", "conduction_offset_eV": "The film's conduction edge less the substrate's.", "work_of_separation_J_per_m2": "The energy to part the interface into two relaxed slabs, with the film still strained.", "shortest_distance_across_A": "The shortest distance between an atom of the substrate and one of the film.", "interface_dipole_eV": "How far joining raises the film's levels against the substrate's, from where a common vacuum level puts them.", "standard_errors": "Rough allowances for tied endings, a field in a slab, charge in r²SCAN's bands or a semimetal's gap on the k-mesh. They aren't statistical, and leave out the method's own error."}, "search": ["the learned potential PET-MAD, with D3's dispersion, relaxed 32 placings, and has a work of separation of 0.62 J/m² for this one", "Ba₂ZrO₄ ends, before relaxing and in one cell of its face, in BaO, ZrO₂ at 2.1 Å", "BiOCl ends, before relaxing and in one cell of its face, in Cl, Bi at 1.3 Å, O₂ at 2.6 Å"], "other_endings": [], "bonding": "shortest distance across 3.24 Å (Cl–Ba, the film's atom first); contacts within 1.17 times their covalent radii and 0.7 Å of both atoms' shortest: Cl–Ba 7.1 per nm² at 3.24–3.66 Å", "structure": {"cell_A": [[8.363, 0.0, 0.0], [0.0, 8.363, 0.0], [0.0, 0.0, 56.0]], "symbols": "O Ba Zr O O Ba O O Ba Zr O O Ba O O Ba Zr O O Ba O O Ba Zr O O Ba O O Ba Zr O O Ba O O Ba Zr O O Ba O O Ba Zr O O Ba O O Ba Zr O O Ba O O Ba Zr O O Ba O O Ba Zr O O Ba O O Ba Zr O O Ba O O Ba Zr O O Ba O Cl Bi O O Bi Cl Cl Bi O O Bi Cl Cl Bi O O Bi Cl Cl Bi O O Bi Cl Cl Bi O O Bi Cl Cl Bi O O Bi Cl Cl Bi O O Bi Cl Cl Bi O O Bi Cl Cl Bi O O Bi Cl Cl Bi O O Bi Cl Cl Bi O O Bi Cl Cl Bi O O Bi Cl Cl Bi O O Bi Cl Cl Bi O O Bi Cl Cl Bi O O Bi Cl", "substrate_atoms": 84, "positions_from_the_learned_potential_A": [[8.35, 0.0, 7.16], [2.09, 2.09, 7.28], [8.36, 0.0, 9.23], [2.09, 8.36, 9.23], [8.36, 2.09, 9.23], [2.09, 2.09, 11.24], [8.36, 0.01, 11.38], [2.09, 2.09, 13.84], [0.0, 0.0, 13.98], [2.09, 2.09, 15.96], [0.0, 2.09, 15.96], [2.09, 0.0, 15.96], [0.0, 0.0, 17.94], [2.09, 2.09, 18.08], [0.04, 8.24, 20.51], [2.13, 2.08, 20.71], [0.01, 0.01, 22.7], [2.1, 8.32, 22.69], [0.03, 2.1, 22.45], [1.97, 2.12, 24.75], [0.02, 0.33, 24.71], [8.35, 4.19, 7.16], [2.09, 6.28, 7.28], [8.36, 4.18, 9.23], [2.09, 4.18, 9.23], [8.36, 6.27, 9.23], [2.09, 6.27, 11.24], [8.36, 4.19, 11.38], [2.09, 6.27, 13.84], [0.0, 4.18, 13.98], [2.09, 6.27, 15.96], [0.0, 6.27, 15.96], [2.09, 4.18, 15.96], [0.0, 4.18, 17.94], [2.09, 6.27, 18.08], [0.01, 4.34, 20.5], [2.06, 6.27, 20.71], [8.36, 4.19, 22.68], [2.08, 4.21, 22.68], [8.35, 6.28, 22.86], [2.2, 6.28, 24.73], [8.29, 3.95, 24.7], [4.17, 0.0, 7.16], [6.28, 2.09, 7.28], [4.18, 0.0, 9.23], [6.27, 8.36, 9.23], [4.18, 2.09, 9.23], [6.27, 2.09, 11.24], [4.18, 0.01, 11.38], [6.27, 2.09, 13.84], [4.18, 0.0, 13.98], [6.27, 2.09, 15.96], [4.18, 2.09, 15.96], [6.27, 0.0, 15.96], [4.18, 0.0, 17.94], [6.27, 2.09, 18.08], [4.18, 0.11, 20.5], [6.24, 2.09, 20.71], [4.19, 8.35, 22.69], [6.29, 0.02, 22.62], [4.16, 2.08, 22.82], [6.33, 2.09, 24.67], [4.26, 8.06, 24.71], [4.17, 4.19, 7.16], [6.28, 6.28, 7.28], [4.18, 4.18, 9.23], [6.27, 4.18, 9.23], [4.18, 6.27, 9.23], [6.27, 6.27, 11.24], [4.18, 4.19, 11.38], [6.27, 6.27, 13.84], [4.18, 4.18, 13.98], [6.27, 6.27, 15.96], [4.18, 6.27, 15.96], [6.27, 4.18, 15.96], [4.18, 4.18, 17.94], [6.27, 6.27, 18.08], [4.15, 4.04, 20.49], [6.31, 6.28, 20.71], [4.18, 4.18, 22.67], [6.27, 4.16, 22.6], [4.2, 6.26, 22.45], [6.2, 6.23, 24.76], [4.19, 4.42, 24.69], [2.1, 6.26, 48.84], [4.6, 5.43, 47.39], [3.77, 7.1, 46.08], [2.93, 4.59, 46.08], [2.09, 6.26, 44.77], [4.61, 5.42, 43.35], [2.1, 6.26, 41.03], [4.6, 5.42, 39.61], [3.77, 7.1, 38.3], [2.93, 4.59, 38.3], [2.09, 6.26, 36.99], [4.61, 5.42, 35.58], [2.1, 6.26, 33.25], [4.61, 5.42, 31.91], [3.76, 7.1, 30.58], [2.93, 4.59, 30.58], [2.09, 6.26, 29.33], [4.62, 5.46, 27.79], [3.77, 2.92, 48.84], [6.28, 2.08, 47.39], [5.44, 3.75, 46.08], [4.6, 1.24, 46.08], [3.77, 2.92, 44.77], [6.28, 2.08, 43.35], [3.77, 2.91, 41.03], [6.28, 2.08, 39.61], [5.44, 3.75, 38.3], [4.6, 1.24, 38.3], [3.77, 2.91, 36.99], [6.28, 2.08, 35.58], [3.77, 2.91, 33.25], [6.28, 2.08, 31.88], [5.44, 3.76, 30.57], [4.6, 1.24, 30.57], [3.76, 2.92, 29.3], [6.27, 2.08, 27.83], [7.12, 4.59, 48.84], [1.26, 3.75, 47.39], [0.42, 5.43, 46.08], [7.95, 2.92, 46.08], [7.11, 4.59, 44.77], [1.26, 3.75, 43.35], [7.11, 4.59, 41.03], [1.26, 3.75, 39.61], [0.42, 5.42, 38.3], [7.95, 2.91, 38.3], [7.11, 4.59, 36.99], [1.26, 3.75, 35.58], [7.11, 4.59, 33.25], [1.25, 3.74, 31.91], [0.42, 5.42, 30.58], [7.95, 2.91, 30.56], [7.12, 4.59, 29.28], [1.31, 3.74, 27.76], [0.42, 1.24, 48.84], [2.93, 0.41, 47.39], [2.09, 2.08, 46.08], [1.26, 7.93, 46.08], [0.42, 1.25, 44.77], [2.93, 0.41, 43.35], [0.42, 1.24, 41.03], [2.93, 0.41, 39.61], [2.09, 2.08, 38.3], [1.26, 7.93, 38.3], [0.42, 1.24, 36.99], [2.93, 0.41, 35.58], [0.42, 1.24, 33.25], [2.93, 0.41, 31.91], [2.09, 2.07, 30.57], [1.25, 7.94, 30.57], [0.43, 1.23, 29.28], [2.89, 0.42, 27.75], [5.44, 7.93, 48.84], [7.95, 7.1, 47.39], [7.11, 0.41, 46.08], [6.28, 6.26, 46.08], [5.44, 7.94, 44.77], [7.95, 7.1, 43.35], [5.44, 7.93, 41.03], [7.95, 7.1, 39.61], [7.11, 0.4, 38.3], [6.27, 6.26, 38.3], [5.44, 7.93, 36.99], [7.95, 7.1, 35.58], [5.44, 7.93, 33.25], [7.94, 7.1, 31.9], [7.11, 0.4, 30.56], [6.27, 6.26, 30.56], [5.43, 7.92, 29.28], [7.94, 7.04, 27.72]], "relaxed_positions_A": [[8.35, 0.0, 7.16], [2.09, 2.09, 7.28], [8.36, 0.0, 9.23], [2.09, 8.36, 9.23], [8.36, 2.09, 9.23], [2.09, 2.09, 11.24], [8.36, 0.01, 11.38], [2.09, 2.09, 13.84], [0.0, 0.0, 13.98], [2.09, 2.09, 15.96], [0.0, 2.09, 15.96], [2.09, 0.0, 15.96], [0.0, 0.0, 17.94], [2.09, 2.09, 18.08], [0.02, 8.27, 20.56], [2.11, 2.08, 20.69], [0.01, 0.0, 22.7], [2.1, 8.34, 22.71], [0.02, 2.1, 22.56], [2.0, 2.11, 24.67], [0.02, 0.24, 24.76], [8.35, 4.19, 7.16], [2.09, 6.28, 7.28], [8.36, 4.18, 9.23], [2.09, 4.18, 9.23], [8.36, 6.27, 9.23], [2.09, 6.27, 11.24], [8.36, 4.19, 11.38], [2.09, 6.27, 13.84], [0.0, 4.18, 13.98], [2.09, 6.27, 15.96], [0.0, 6.27, 15.96], [2.09, 4.18, 15.96], [0.0, 4.18, 17.94], [2.09, 6.27, 18.08], [-0.0, 4.3, 20.56], [2.07, 6.27, 20.69], [8.36, 4.19, 22.69], [2.08, 4.2, 22.71], [8.35, 6.28, 22.83], [2.18, 6.27, 24.67], [8.31, 4.01, 24.75], [4.17, 0.0, 7.16], [6.28, 2.09, 7.28], [4.18, 0.0, 9.23], [6.27, 8.36, 9.23], [4.18, 2.09, 9.23], [6.27, 2.09, 11.24], [4.18, 0.01, 11.38], [6.27, 2.09, 13.84], [4.18, 0.0, 13.98], [6.27, 2.09, 15.96], [4.18, 2.09, 15.96], [6.27, 0.0, 15.96], [4.18, 0.0, 17.94], [6.27, 2.09, 18.08], [4.19, 0.07, 20.56], [6.25, 2.08, 20.69], [4.19, 8.35, 22.7], [6.28, 0.01, 22.68], [4.16, 2.08, 22.8], [6.34, 2.09, 24.62], [4.23, 8.13, 24.76], [4.17, 4.19, 7.16], [6.28, 6.28, 7.28], [4.18, 4.18, 9.23], [6.27, 4.18, 9.23], [4.18, 6.27, 9.23], [6.27, 6.27, 11.24], [4.18, 4.19, 11.38], [6.27, 6.27, 13.84], [4.18, 4.18, 13.98], [6.27, 6.27, 15.96], [4.18, 6.27, 15.96], [6.27, 4.18, 15.96], [4.18, 4.18, 17.94], [6.27, 6.27, 18.08], [4.16, 4.07, 20.55], [6.3, 6.28, 20.69], [4.17, 4.17, 22.69], [6.26, 4.17, 22.67], [4.19, 6.26, 22.58], [6.2, 6.25, 24.67], [4.16, 4.32, 24.75], [2.1, 6.27, 48.86], [4.6, 5.43, 47.42], [3.76, 7.11, 46.11], [2.93, 4.6, 46.11], [2.09, 6.27, 44.8], [4.6, 5.43, 43.38], [2.09, 6.27, 41.05], [4.6, 5.43, 39.64], [3.76, 7.1, 38.33], [2.93, 4.6, 38.33], [2.09, 6.27, 37.02], [4.6, 5.43, 35.6], [2.09, 6.27, 33.28], [4.61, 5.42, 31.87], [3.77, 7.1, 30.56], [2.93, 4.59, 30.57], [2.1, 6.26, 29.28], [4.62, 5.46, 27.81], [3.77, 2.92, 48.86], [6.28, 2.09, 47.42], [5.44, 3.76, 46.11], [4.6, 1.25, 46.11], [3.76, 2.93, 44.8], [6.28, 2.09, 43.38], [3.77, 2.92, 41.05], [6.28, 2.09, 39.64], [5.44, 3.76, 38.33], [4.6, 1.25, 38.33], [3.76, 2.92, 37.02], [6.28, 2.09, 35.6], [3.77, 2.92, 33.28], [6.28, 2.08, 31.85], [5.44, 3.76, 30.56], [4.6, 1.25, 30.56], [3.76, 2.93, 29.25], [6.27, 2.09, 27.85], [7.11, 4.6, 48.86], [1.26, 3.76, 47.42], [0.42, 5.43, 46.11], [7.95, 2.93, 46.11], [7.11, 4.6, 44.8], [1.26, 3.76, 43.38], [7.11, 4.59, 41.05], [1.26, 3.76, 39.64], [0.42, 5.43, 38.33], [7.95, 2.92, 38.33], [7.11, 4.6, 37.02], [1.26, 3.76, 35.6], [7.11, 4.59, 33.28], [1.25, 3.75, 31.87], [0.42, 5.43, 30.56], [7.95, 2.92, 30.55], [7.12, 4.6, 29.25], [1.3, 3.75, 27.8], [0.42, 1.25, 48.86], [2.93, 0.42, 47.42], [2.09, 2.09, 46.11], [1.26, 7.94, 46.11], [0.42, 1.25, 44.8], [2.93, 0.41, 43.38], [0.42, 1.25, 41.05], [2.93, 0.41, 39.64], [2.09, 2.09, 38.33], [1.26, 7.94, 38.33], [0.42, 1.25, 37.02], [2.93, 0.41, 35.6], [0.42, 1.25, 33.28], [2.94, 0.42, 31.87], [2.09, 2.08, 30.56], [1.26, 7.94, 30.56], [0.43, 1.24, 29.24], [2.9, 0.43, 27.79], [5.44, 7.94, 48.86], [7.95, 7.11, 47.42], [7.11, 0.42, 46.11], [6.27, 6.27, 46.11], [5.44, 7.94, 44.8], [7.95, 7.1, 43.38], [5.44, 7.94, 41.05], [7.95, 7.1, 39.64], [7.11, 0.41, 38.33], [6.27, 6.27, 38.33], [5.44, 7.94, 37.02], [7.95, 7.1, 35.6], [5.44, 7.94, 33.28], [7.94, 7.11, 31.87], [7.11, 0.41, 30.55], [6.28, 6.27, 30.56], [5.43, 7.93, 29.25], [7.94, 7.06, 27.78]], "largest_force_eV_per_A": 0.06}, "notes_on_the_results": {"warnings": ["In r²SCAN's narrower gaps the two crystals' bands overlap, so charge that passes between them may make the offsets too small.", "The comparison with measurements had no search of the whole zone, and took every spin–orbit shift from r²SCAN, so it doesn't test how the edges of BiOCl are found here."]}, "run_times": ["structure search with the learned potential PET-MAD and D3 (174 atoms): 464 s on 16 vCPUs (AMD EPYC).", "r²SCAN+rVV10 potentials and edges of a bulk crystal in our DFT code, 2 runs (6 to 7 atoms): 4 to 8 s each on 16 vCPUs (AMD EPYC).", "HSE06 band edges of a bulk crystal in our DFT code, 2 runs (6 to 7 atoms): 6 to 9 s each on 16 vCPUs (AMD EPYC).", "r²SCAN+rVV10 relaxation of a slab in our DFT code, 3 runs (84 to 174 atoms): 46 to 340 s each on 16 vCPUs (AMD EPYC, Intel Xeon).", "r²SCAN+rVV10 single point of a slab in our DFT code (174 atoms): 495 s on 60 vCPUs (Intel Xeon).", "r²SCAN+rVV10 single point of a slab in our DFT code, 2 runs (84 to 90 atoms): 106 s each on 16 vCPUs (AMD EPYC).", "HSE06 band edges of Ba₂ZrO₄, at listed points and over the zone, in our DFT code (7 atoms): 14 s on 16 vCPUs (AMD EPYC).", "HSE06 band edges of BiOCl, at listed points and over the zone, in our DFT code (6 atoms): 12 s on 16 vCPUs (AMD EPYC).", "HSE06 band edges of BiOCl over the zone, without and with spin–orbit coupling, each started from r²SCAN, in our DFT code (6 atoms): 32 s on 16 vCPUs (Intel Xeon)."]}